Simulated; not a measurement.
{"material": "P6₃/mmc BN(0001) on F-43m ZrCoBi(110)", "family": "junctions of semiconductors and insulators", "design": {"substrate": "ZrCoBi", "film": "BN", "fit": 1}, "method": "One abrupt interface between two stoichiometric slabs in vacuum, at 0 K, with the film strained to the substrate. Indices are on the axes of each space group's standard setting. Each crystal was relaxed beforehand in r²SCAN+rVV10 in VASP. The learned potential PET-MAD ranked its faces and endings, and with D3 chose the arrangement, and but for magnetic metals and some other magnets set the film's thinning and inner displacements and each slab's far face, which DFT holds as they are. r²SCAN+rVV10 in our DFT code (PAW, 480 eV, dipole correction) relaxed up to 6 Å on each side of the interface, and the same atoms of each slab alone, for up to three pairs of endings. The values are those of the pair with the highest work of separation less the cost of its two cuts, which is the potential's less what the bare slabs gain in DFT. Band edges are those of the unstrained bulk crystals in HSE06, plus any spin–orbit shift from r²SCAN in VASP, lined up by the atoms' potentials in each slab's middle, and followed to the interface along any field there.", "check_against_measurements": {"summary": "The valence offsets were compared with published measurements on 103 pairs, whatever face was measured, and the conduction offsets on 40, many of them derived from measured gaps. They were 0.91 and 0.93 eV off (root mean square). Half of the valence offsets were within 0.38 eV, but 19 missed by over 1 eV, and the worst by 3.9 eV. Sorted afterwards, those with a face that is said to be made neutral by a partly filled plane, or with a warning of a field, did no better than predicting no change, and those with a gap of over 6 eV were about 1.2 eV off. The work and the dipole are unchecked. About a fifth of the library was added after this comparison: most of its magnets, ordered alloys and semimetals, every crystal of over 24 atoms, and those with Pr, Nd or a noble gas.", "properties": {"valence offset": {"bar": "missed, with a mean error in a change of 0.92 eV, against a bar of 0.35 and 1.76 for predicting no change", "least_change_taken_as_resolved": "0.95 eV"}, "conduction offset": {"bar": "missed, with a mean error in a change of 0.70 eV, against a bar of 0.35 and 1.42 for predicting no change", "least_change_taken_as_resolved": "0.95 eV"}}}, "known_limit": "Our DFT code often warns that a k-mesh, which is shifted off Γ, lacks the crystal's symmetry. For 107 bulk crystals with that warning, the HSE06 gaps were within 0.1 eV of VASP's. Its effect on the slabs is untested.", "warnings": ["Nothing tests how far the two crystals would react in time, or whether this interface could be grown. Other faces, endings or oxygen contents can give very different values."], "caution": "Some of these results are doubtful; see the notes after them.", "substrate": {"formula": "ZrCoBi", "space_group": "F-43m", "lattice_lengths_A": [6.167, 6.167, 6.167], "face": "(110)", "cells_in_the_ending": 1, "outer_planes_before_relaxing": "ZrCoBi, ZrCoBi at 2.2 Å", "on_the_relaxed_bare_face": "each element's outermost atom lies at a depth of 0.0 Å for Bi, 0.4 Å for Zr and 0.5 Å for Co", "hse06_gap_eV": 1.3, "r2scan_rvv10_gap_without_spin_orbit_coupling_eV": 1.14, "spin_orbit_coupling_included": true, "bare_ionisation_energy_eV": 4.5, "bare_electron_affinity_eV": 3.2}, "film": {"formula": "BN", "space_group": "P6_3/mmc", "lattice_lengths_A": [2.502, 2.502, 6.471], "face": "(0001)", "cells_in_the_ending": 1, "outer_planes_before_relaxing": "BN, BN at 3.2 Å", "on_the_relaxed_bare_face": "each element's outermost atom lies at a depth of 0.0 Å for B and 0.0 Å for N", "note": "The lattice lengths are the unstrained crystal's, and the bare levels the strained film's.", "hse06_gap_eV": 5.52, "r2scan_rvv10_gap_without_spin_orbit_coupling_eV": 4.72, "spin_orbit_coupling_included": false, "bare_ionisation_energy_eV": 6.56, "bare_electron_affinity_eV": 1.05}, "fit": "10 cells of BN(0001) on 2 of ZrCoBi(110), with [1-100] along [1-10], in 53.8 Å² and 186 atoms; the film is strained by +0.6% and −1.4% in the plane and +0.2% along its normal", "values": {"valence_offset_eV": -2.85, "conduction_offset_eV": 1.38, "work_of_separation_J_per_m2": 0.39, "shortest_distance_across_A": 2.9, "interface_dipole_eV": -0.78, "alignment": "straddling (type I), with the lower conduction edge in ZrCoBi and the higher valence edge in ZrCoBi"}, "standard_errors": {}, "definitions": {"valence_offset_eV": "The film's valence edge less the substrate's.", "conduction_offset_eV": "The film's conduction edge less the substrate's.", "work_of_separation_J_per_m2": "The energy to part the interface into two relaxed slabs, with the film still strained.", "shortest_distance_across_A": "The shortest distance between an atom of the substrate and one of the film.", "interface_dipole_eV": "How far joining raises the film's levels against the substrate's, from where a common vacuum level puts them."}, "search": ["the learned potential PET-MAD, with D3's dispersion, relaxed 32 placings, and has a work of separation of 0.35 J/m² for this one", "ZrCoBi ends, before relaxing and in one cell of its face, in ZrCoBi, ZrCoBi at 2.2 Å", "BN ends, before relaxing and in one cell of its face, in BN, BN at 3.2 Å"], "other_endings": [], "bonding": "shortest distance across 2.90 Å (N–Zr, the film's atom first); contacts within 1.17 times their covalent radii and 0.7 Å of both atoms' shortest: none", "structure": {"cell_A": [[4.361, 0.0, 0.0], [0.0, 12.335, 0.0], [0.0, 0.0, 56.0]], "symbols": "Zr Co Bi Zr Co Bi Zr Co Bi Zr Co Bi Zr Co Bi Zr Co Bi Zr Co Bi Zr Co Bi Zr Co Bi Zr Co Bi Zr Co Bi Zr Co Bi Zr Co Bi Zr Co Bi Zr Co Bi Zr Co Bi Zr Co Bi Zr Co Bi Zr Co Bi Zr Co Bi Zr Co Bi Zr Co Bi B N B N B N B N B N B N B N B N B N B N B N B N B N B N B N B N B N B N B N B N B N B N B N B N B N B N B N B N B N B N B N B N B N B N B N B N B N B N B N B N B N B N B N B N B N B N B N B N B N B N B N B N B N B N B N B N B N B N B N B N", "substrate_atoms": 66, "positions_from_the_learned_potential_A": [[4.36, 12.3, 7.36], [2.18, 4.61, 7.42], [4.36, 3.04, 6.98], [2.18, 3.11, 9.31], [4.36, 1.5, 9.36], [2.18, 6.2, 9.46], [0.0, 12.32, 11.59], [2.18, 4.62, 11.59], [4.36, 3.07, 11.54], [2.18, 3.08, 13.73], [0.0, 1.54, 13.73], [2.18, 0.0, 13.73], [0.0, 6.17, 15.91], [2.18, 4.63, 15.91], [0.0, 3.08, 15.91], [2.18, 3.08, 18.09], [0.0, 1.54, 18.09], [2.18, 0.0, 18.09], [0.0, 0.0, 20.28], [2.18, 4.63, 20.28], [0.0, 3.08, 20.28], [2.18, 3.08, 22.46], [0.0, 1.54, 22.46], [2.18, 0.0, 22.46], [0.0, 12.31, 24.62], [2.18, 4.61, 24.59], [4.36, 3.06, 24.65], [2.18, 3.1, 26.87], [0.0, 1.5, 26.84], [2.19, 0.03, 26.78], [0.02, 12.25, 28.98], [2.18, 4.64, 28.77], [4.36, 3.03, 29.09], [4.36, 6.14, 7.36], [2.18, 10.78, 7.42], [4.36, 9.21, 6.98], [2.18, 9.27, 9.31], [4.36, 7.67, 9.36], [2.18, 0.03, 9.46], [0.0, 6.15, 11.59], [2.18, 10.79, 11.59], [4.36, 9.24, 11.54], [2.18, 9.25, 13.73], [0.0, 7.71, 13.73], [2.18, 6.17, 13.73], [0.0, 12.33, 15.91], [2.18, 10.79, 15.91], [0.0, 9.25, 15.91], [2.18, 9.25, 18.09], [0.0, 7.71, 18.09], [2.18, 6.17, 18.09], [0.0, 6.17, 20.28], [2.18, 10.79, 20.28], [0.0, 9.25, 20.28], [2.18, 9.25, 22.46], [0.0, 7.71, 22.46], [2.18, 6.17, 22.46], [4.36, 6.14, 24.58], [2.18, 10.79, 24.62], [0.0, 9.24, 24.64], [2.18, 9.27, 26.86], [4.35, 7.66, 26.79], [2.17, 6.2, 26.71], [4.35, 6.11, 28.82], [2.2, 10.78, 28.82], [0.01, 9.14, 29.12], [2.3, 11.14, 49.02], [1.56, 0.04, 49.02], [1.57, 0.03, 45.68], [2.3, 11.13, 45.68], [2.3, 11.15, 42.33], [1.56, 0.05, 42.33], [1.57, 0.05, 39.09], [2.3, 11.15, 39.09], [2.29, 11.14, 35.69], [1.56, 0.04, 35.66], [1.57, 0.0, 31.95], [2.3, 11.11, 32.12], [2.3, 1.28, 49.02], [1.56, 2.51, 49.02], [1.57, 2.5, 45.68], [2.3, 1.27, 45.68], [2.3, 1.28, 42.33], [1.56, 2.51, 42.33], [1.57, 2.51, 39.09], [2.3, 1.28, 39.09], [2.29, 1.27, 35.69], [1.56, 2.5, 35.73], [1.56, 2.46, 32.32], [2.3, 1.24, 32.07], [0.12, 0.04, 49.02], [3.74, 1.28, 49.02], [3.75, 1.27, 45.68], [0.12, 0.03, 45.68], [0.11, 0.05, 42.33], [3.74, 1.28, 42.33], [3.75, 1.28, 39.09], [0.12, 0.05, 39.09], [0.11, 0.04, 35.67], [3.74, 1.27, 35.68], [3.75, 1.25, 32.06], [0.11, 0.0, 31.78], [2.3, 3.74, 49.02], [1.56, 4.98, 49.02], [1.57, 4.97, 45.68], [2.3, 3.73, 45.68], [2.3, 3.75, 42.33], [1.56, 4.98, 42.33], [1.57, 4.98, 39.09], [2.3, 3.75, 39.09], [2.29, 3.74, 35.77], [1.56, 4.97, 35.8], [1.57, 4.93, 32.54], [2.3, 3.69, 32.49], [0.12, 2.51, 49.02], [3.74, 3.74, 49.02], [3.75, 3.73, 45.68], [0.12, 2.5, 45.68], [0.11, 2.51, 42.33], [3.74, 3.75, 42.33], [3.75, 3.75, 39.09], [0.12, 2.51, 39.09], [0.11, 2.5, 35.73], [3.74, 3.74, 35.77], [3.74, 3.69, 32.48], [0.12, 2.45, 32.38], [2.3, 6.21, 49.02], [1.56, 7.44, 49.02], [1.57, 7.43, 45.68], [2.3, 6.2, 45.68], [2.3, 6.21, 42.33], [1.56, 7.45, 42.33], [1.57, 7.45, 39.09], [2.3, 6.21, 39.09], [2.29, 6.2, 35.81], [1.56, 7.44, 35.81], [1.57, 7.41, 32.56], [2.3, 6.17, 32.59], [0.12, 4.98, 49.02], [3.74, 6.21, 49.02], [3.75, 6.2, 45.68], [0.12, 4.97, 45.68], [0.11, 4.98, 42.33], [3.74, 6.21, 42.33], [3.75, 6.21, 39.09], [0.12, 4.98, 39.09], [0.11, 4.97, 35.8], [3.74, 6.2, 35.82], [3.74, 6.17, 32.58], [0.12, 4.93, 32.54], [2.3, 8.68, 49.02], [1.56, 9.91, 49.02], [1.57, 9.9, 45.68], [2.3, 8.67, 45.68], [2.3, 8.68, 42.33], [1.56, 9.91, 42.33], [1.57, 9.91, 39.09], [2.3, 8.68, 39.09], [2.29, 8.67, 35.77], [1.56, 9.9, 35.72], [1.56, 9.88, 32.33], [2.3, 8.65, 32.49], [0.12, 7.44, 49.02], [3.74, 8.68, 49.02], [3.75, 8.67, 45.68], [0.12, 7.43, 45.68], [0.11, 7.45, 42.33], [3.74, 8.68, 42.33], [3.75, 8.68, 39.09], [0.12, 7.45, 39.09], [0.11, 7.44, 35.8], [3.74, 8.67, 35.77], [3.74, 8.66, 32.49], [0.12, 7.41, 32.56], [0.12, 9.91, 49.02], [3.74, 11.14, 49.02], [3.75, 11.13, 45.68], [0.12, 9.9, 45.68], [0.11, 9.91, 42.33], [3.74, 11.15, 42.33], [3.75, 11.15, 39.09], [0.12, 9.91, 39.09], [0.11, 9.9, 35.73], [3.74, 11.14, 35.68], [3.74, 11.1, 32.08], [0.11, 9.9, 32.36]], "relaxed_positions_A": [[4.36, 12.3, 7.36], [2.18, 4.61, 7.42], [4.36, 3.04, 6.98], [2.18, 3.11, 9.31], [4.36, 1.5, 9.36], [2.18, 6.2, 9.46], [0.0, 12.32, 11.59], [2.18, 4.62, 11.59], [4.36, 3.07, 11.54], [2.18, 3.08, 13.73], [0.0, 1.54, 13.73], [2.18, 0.0, 13.73], [0.0, 6.17, 15.91], [2.18, 4.63, 15.91], [0.0, 3.08, 15.91], [2.18, 3.08, 18.09], [0.0, 1.54, 18.09], [2.18, 0.0, 18.09], [0.0, 0.0, 20.28], [2.18, 4.63, 20.28], [0.0, 3.08, 20.28], [2.18, 3.08, 22.46], [0.0, 1.54, 22.46], [2.18, 0.0, 22.46], [0.0, 12.31, 24.64], [2.18, 4.62, 24.61], [4.36, 3.06, 24.65], [2.18, 3.13, 26.86], [0.0, 1.49, 26.85], [2.18, 0.04, 26.81], [0.0, 12.25, 28.97], [2.18, 4.63, 28.78], [4.36, 2.99, 29.12], [4.36, 6.14, 7.36], [2.18, 10.78, 7.42], [4.36, 9.21, 6.98], [2.18, 9.27, 9.31], [4.36, 7.67, 9.36], [2.18, 0.03, 9.46], [0.0, 6.15, 11.59], [2.18, 10.79, 11.59], [4.36, 9.24, 11.54], [2.18, 9.25, 13.73], [0.0, 7.71, 13.73], [2.18, 6.17, 13.73], [0.0, 12.33, 15.91], [2.18, 10.79, 15.91], [0.0, 9.25, 15.91], [2.18, 9.25, 18.09], [0.0, 7.71, 18.09], [2.18, 6.17, 18.09], [0.0, 6.17, 20.28], [2.18, 10.79, 20.28], [0.0, 9.25, 20.28], [2.18, 9.25, 22.46], [0.0, 7.71, 22.46], [2.18, 6.17, 22.46], [4.36, 6.14, 24.61], [2.18, 10.8, 24.64], [0.0, 9.24, 24.66], [2.19, 9.31, 26.88], [4.36, 7.67, 26.82], [2.18, 6.23, 26.73], [4.36, 6.08, 28.84], [2.2, 10.8, 28.9], [0.01, 9.11, 29.14], [2.31, 11.13, 48.91], [1.58, 0.03, 48.91], [1.58, 0.02, 45.57], [2.31, 11.12, 45.56], [2.31, 11.13, 42.22], [1.57, 0.03, 42.22], [1.58, 0.03, 38.98], [2.31, 11.13, 38.97], [2.28, 11.13, 35.64], [1.55, 0.03, 35.61], [1.58, 0.01, 31.99], [2.3, 11.1, 32.06], [2.31, 1.26, 48.91], [1.58, 2.49, 48.91], [1.58, 2.48, 45.57], [2.31, 1.25, 45.56], [2.31, 1.26, 42.22], [1.57, 2.5, 42.22], [1.58, 2.5, 38.98], [2.31, 1.26, 38.97], [2.28, 1.26, 35.65], [1.55, 2.49, 35.7], [1.57, 2.47, 32.37], [2.3, 1.24, 32.14], [0.13, 0.03, 48.91], [3.76, 1.26, 48.91], [3.76, 1.25, 45.57], [0.13, 0.02, 45.56], [0.13, 0.03, 42.22], [3.75, 1.26, 42.22], [3.76, 1.26, 38.98], [0.13, 0.03, 38.97], [0.1, 0.03, 35.63], [3.73, 1.26, 35.65], [3.75, 1.25, 32.12], [0.12, 0.01, 31.86], [2.31, 3.73, 48.91], [1.58, 4.96, 48.91], [1.58, 4.95, 45.57], [2.31, 3.72, 45.56], [2.31, 3.73, 42.22], [1.57, 4.96, 42.22], [1.58, 4.96, 38.98], [2.31, 3.73, 38.97], [2.28, 3.73, 35.75], [1.55, 4.96, 35.78], [1.57, 4.93, 32.57], [2.3, 3.69, 32.52], [0.13, 2.49, 48.91], [3.76, 3.73, 48.91], [3.76, 3.72, 45.57], [0.13, 2.48, 45.56], [0.13, 2.5, 42.22], [3.75, 3.73, 42.22], [3.76, 3.73, 38.98], [0.13, 2.5, 38.97], [0.1, 2.49, 35.7], [3.73, 3.73, 35.75], [3.75, 3.69, 32.52], [0.12, 2.45, 32.44], [2.31, 6.19, 48.91], [1.58, 7.43, 48.91], [1.58, 7.42, 45.57], [2.31, 6.18, 45.56], [2.31, 6.2, 42.22], [1.57, 7.43, 42.22], [1.58, 7.43, 38.98], [2.31, 6.2, 38.97], [2.28, 6.2, 35.79], [1.55, 7.43, 35.78], [1.57, 7.42, 32.58], [2.3, 6.18, 32.6], [0.13, 4.96, 48.91], [3.76, 6.19, 48.91], [3.76, 6.18, 45.57], [0.13, 4.95, 45.56], [0.13, 4.96, 42.22], [3.75, 6.2, 42.22], [3.76, 6.2, 38.98], [0.13, 4.96, 38.97], [0.1, 4.96, 35.78], [3.73, 6.2, 35.79], [3.75, 6.18, 32.61], [0.12, 4.93, 32.58], [2.31, 8.66, 48.91], [1.58, 9.89, 48.91], [1.58, 9.88, 45.57], [2.31, 8.65, 45.56], [2.31, 8.66, 42.22], [1.57, 9.9, 42.22], [1.58, 9.9, 38.98], [2.31, 8.66, 38.97], [2.28, 8.66, 35.73], [1.55, 9.9, 35.68], [1.57, 9.87, 32.3], [2.3, 8.65, 32.5], [0.13, 7.43, 48.91], [3.76, 8.66, 48.91], [3.76, 8.65, 45.57], [0.13, 7.42, 45.56], [0.13, 7.43, 42.22], [3.75, 8.66, 42.22], [3.76, 8.66, 38.98], [0.13, 7.43, 38.97], [0.1, 7.43, 35.77], [3.73, 8.66, 35.74], [3.75, 8.65, 32.49], [0.12, 7.42, 32.6], [0.13, 9.89, 48.91], [3.76, 11.13, 48.91], [3.76, 11.12, 45.57], [0.13, 9.88, 45.56], [0.13, 9.9, 42.22], [3.75, 11.13, 42.22], [3.76, 11.13, 38.98], [0.13, 9.9, 38.97], [0.1, 9.9, 35.68], [3.73, 11.13, 35.63], [3.75, 11.1, 32.08], [0.12, 9.89, 32.36]], "largest_force_eV_per_A": 0.05}, "notes_on_the_results": {"warnings": ["Alone, the slab of ZrCoBi has states deep in its gap, as a face that isn't fully reconstructed does. Its bare levels, the dipole and the work may therefore be far from a real surface's, and so may the line-up where the crystals hardly bond."]}, "run_times": ["structure search with the learned potential PET-MAD and D3 (186 atoms): 705 s on 16 vCPUs (AMD EPYC).", "r²SCAN+rVV10 potentials and edges of a bulk crystal in our DFT code, 2 runs (3 to 4 atoms): 3 to 6 s each on 16 vCPUs (AMD EPYC).", "HSE06 band edges of a bulk crystal in our DFT code, 2 runs (3 to 4 atoms): 4 to 12 s each on 16 vCPUs (AMD EPYC, Intel Xeon).", "r²SCAN+rVV10 relaxation of a slab in our DFT code, 3 runs (66 to 186 atoms): 72 to 845 s each on 16 vCPUs (Intel Xeon).", "r²SCAN+rVV10 single point of a slab in our DFT code, 3 runs (66 to 186 atoms): 52 to 418 s each on 16 vCPUs (Intel Xeon)."]}